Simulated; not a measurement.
{"series": "Reactions of Ir(hfac)(CO)2 in the gas: exchange at Ir–hfac", "what_changes": "the other molecule", "about": "These values are gathered from the members' own records, and the series may have further members that aren't given here. A pair of members is compared in the methods that have both. The methods disagree on it if two put it in opposite orders, each by more than any stated margin, and it's otherwise too close to tell if one is within that margin. Signs are counted likewise. A percentage is null where the mean size is within the margin. Agreement between methods doesn't show that they're right.", "quantities": [{"quantity": "the reaction's enthalpy at 298 K, in kJ/mol", "methods_and_checks": ["Single points in def2-TZVPD in PySCF, on ωB97X-D3(BJ) structures (or in a few cases ωB97X-V's) that the learned potential OrbMol-v2 proposed, with harmonic thermal terms. Each is one reaction of free molecules in the gas, which was listed by rule, and the pair may react faster in another way. Against measurements on small molecules, ωB97M-V missed three of our five marks. Its reaction enthalpies are off by 7 kJ/mol on average (8%) in 27 cases with no transition metal, which passed, and by 20 (24%) in 14 with one, which missed. Its 16 rates of abstraction are off threefold on average, which passed. Its 12 other rates are off twentyfold, and their changes between like cases by 106%, which missed. The worst are its only two of transition metals: Ti(NMe2)4 with NH3 is ten million times too slow, for no known reason, and Fe(CO)4 with H2, which changes spin, 20,000 times too fast. Its 20 activation energies are off by 7 kJ/mol (42%), which missed. In that order CCSD(T), which lacks that Ti case, is off by 6%, 16%, elevenfold, eightfold and 21%. Four more cases have no calculated rate. Nearly all the rates are of silanes and germanes, and none is of Mo, W, Ru, Rh or Ir, nor of an exchange between centres, a silylation, an addition to an oxo or a transfer of O."], "members": [{"member": "Ir(hfac)(CO)2 + Al(CH3)3 → Ir(CH3)(CO)2 + Al(hfac)(CH3)2 (hfac is hexafluoroacetylacetonate, C5HO2F6)", "note": "Its own record has doubts.", "ωB97M-V": -16.5, "PW6B95-D3(BJ)": -18.9, "PBE0-D3(BJ)": -17.7, "r²SCAN-D4": -18.3}, {"member": "Ir(hfac)(CO)2 + AlCl3 → IrCl(CO)2 + Al(hfac)Cl2 (hfac is hexafluoroacetylacetonate, C5HO2F6)", "note": "Its own record has doubts.", "ωB97M-V": -18.1, "PW6B95-D3(BJ)": -24.5, "PBE0-D3(BJ)": -24.8, "r²SCAN-D4": -26.5}, {"member": "Ir(hfac)(CO)2 + AlH3 → IrH(CO)2 + AlH2(hfac) (hfac is hexafluoroacetylacetonate, C5HO2F6)", "note": "Its own record has doubts.", "ωB97M-V": -56.3, "PW6B95-D3(BJ)": -62.7, "PBE0-D3(BJ)": -58.1, "r²SCAN-D4": -57.4}, {"member": "Ir(hfac)(CO)2 + BH3 → IrH(CO)2 + BH2OC(CF3)(CHC(CF3)(O)) (hfac is hexafluoroacetylacetonate, C5HO2F6)", "note": "Its own record has doubts.", "ωB97M-V": 32.2, "PW6B95-D3(BJ)": 23.0, "PBE0-D3(BJ)": 23.6, "r²SCAN-D4": 33.7}, {"member": "Ir(hfac)(CO)2 + CH3OH → Ir(CH3O)(CO)2 + Hhfac (hfac is hexafluoroacetylacetonate, C5HO2F6)", "ωB97M-V": 152.0, "PW6B95-D3(BJ)": 145.1, "PBE0-D3(BJ)": 140.0, "r²SCAN-D4": 135.5}, {"member": "Ir(hfac)(CO)2 + HCOOH → Ir(HCOO)(CO)2 + Hhfac (hfac is hexafluoroacetylacetonate, C5HO2F6)", "ωB97M-V": 52.3, "PW6B95-D3(BJ)": 53.6, "PBE0-D3(BJ)": 54.1, "r²SCAN-D4": 54.0}, {"member": "Ir(hfac)(CO)2 + HCl → IrCl(CO)2 + Hhfac (hfac is hexafluoroacetylacetonate, C5HO2F6)", "ωB97M-V": 90.3, "PW6B95-D3(BJ)": 85.1, "PBE0-D3(BJ)": 79.4, "r²SCAN-D4": 85.1}, {"member": "Ir(hfac)(CO)2 + HI → IrI(CO)2 + Hhfac (hfac is hexafluoroacetylacetonate, C5HO2F6)", "note": "Its own record has doubts.", "ωB97M-V": 70.8, "PW6B95-D3(BJ)": 62.3, "PBE0-D3(BJ)": 56.5, "r²SCAN-D4": 66.9}, {"member": "Ir(hfac)(CO)2 + N2H4 → Ir(NH2NH)(CO)2 + Hhfac (hfac is hexafluoroacetylacetonate, C5HO2F6)", "ωB97M-V": 80.0, "PW6B95-D3(BJ)": 77.0, "PBE0-D3(BJ)": 71.5, "r²SCAN-D4": 73.3}, {"member": "Ir(hfac)(CO)2 + Si2H6 → Ir(SiH3)(CO)2 + SiH3OC(CF3)(CHC(CF3)(O)) (hfac is hexafluoroacetylacetonate, C5HO2F6)", "ωB97M-V": 77.7, "PW6B95-D3(BJ)": 77.6, "PBE0-D3(BJ)": 91.1, "r²SCAN-D4": 95.8}, {"member": "Ir(hfac)(CO)2 + Si2H6 → IrH(CO)2 + CF3C(O)CHC(CF3)OSiH2SiH3 (hfac is hexafluoroacetylacetonate, C5HO2F6)", "note": "Its own record has doubts.", "ωB97M-V": 142.1, "PW6B95-D3(BJ)": 141.7, "PBE0-D3(BJ)": 149.5, "r²SCAN-D4": 159.0}, {"member": "Ir(hfac)(CO)2 + SiH2Cl2 → IrCl(CO)2 + SiH2ClOC(CF3)(CHC(CF3)(O)) (hfac is hexafluoroacetylacetonate, C5HO2F6)", "ωB97M-V": 113.4, "PW6B95-D3(BJ)": 111.3, "PBE0-D3(BJ)": 114.3, "r²SCAN-D4": 118.0}, {"member": "Ir(hfac)(CO)2 + SiH3N(CH3)2 → Ir(N(CH3)2)(CO)2 + SiH3OC(CF3)(CHC(CF3)(O)) (hfac is hexafluoroacetylacetonate, C5HO2F6)", "note": "Its own record has doubts.", "ωB97M-V": 125.9, "PW6B95-D3(BJ)": 117.8, "PBE0-D3(BJ)": 119.4, "r²SCAN-D4": 116.7}, {"member": "Ir(hfac)(CO)2 + SiH4 → Ir(SiH3)(CO)2 + Hhfac (hfac is hexafluoroacetylacetonate, C5HO2F6)", "ωB97M-V": 137.0, "PW6B95-D3(BJ)": 128.7, "PBE0-D3(BJ)": 123.6, "r²SCAN-D4": 137.7}, {"member": "Ir(hfac)(CO)2 + Zn(C2H5)2 → Ir(C2H5)(CO)2 + Zn(C2H5)(hfac) (hfac is hexafluoroacetylacetonate, C5HO2F6)", "note": "Its own record has doubts.", "ωB97M-V": 10.6, "PW6B95-D3(BJ)": 8.1, "PBE0-D3(BJ)": 9.0, "r²SCAN-D4": 12.8}], "agreement": {"margin": 4.0, "all methods": {"on_each_member's_sign": {"agree": 15, "disagree": 0}, "on_each_pair's_order": {"agree": 98, "disagree": 2, "too_close_to_tell": 5}}, "PW6B95-D3(BJ) against ωB97M-V": {"on_each_member's_sign": {"agree": 15, "disagree": 0}, "on_each_pair's_order": {"agree": 102, "disagree": 0, "too_close_to_tell": 3}, "mean_difference": -4.55, "mean_absolute_difference_as_percent_of_the_mean_size": 6.0, "mean_absolute_difference_in_changes_between_members_as_percent_of_their_mean_size": 5.3}, "PBE0-D3(BJ) against ωB97M-V": {"on_each_member's_sign": {"agree": 15, "disagree": 0}, "on_each_pair's_order": {"agree": 100, "disagree": 2, "too_close_to_tell": 3}, "mean_difference": -4.13, "mean_absolute_difference_as_percent_of_the_mean_size": 9.3, "mean_absolute_difference_in_changes_between_members_as_percent_of_their_mean_size": 12.0}, "r²SCAN-D4 against ωB97M-V": {"on_each_member's_sign": {"agree": 15, "disagree": 0}, "on_each_pair's_order": {"agree": 99, "disagree": 2, "too_close_to_tell": 4}, "mean_difference": -0.473, "mean_absolute_difference_as_percent_of_the_mean_size": 8.4, "mean_absolute_difference_in_changes_between_members_as_percent_of_their_mean_size": 13.4}}}, {"quantity": "the enthalpy of the fastest path's highest saddle over the free reactants at 298 K, in kJ/mol", "methods_and_checks": ["Single points in def2-TZVPD in PySCF, on ωB97X-D3(BJ) structures (or in a few cases ωB97X-V's) that the learned potential OrbMol-v2 proposed, with harmonic thermal terms. Each is one reaction of free molecules in the gas, which was listed by rule, and the pair may react faster in another way. Against measurements on small molecules, ωB97M-V missed three of our five marks. Its reaction enthalpies are off by 7 kJ/mol on average (8%) in 27 cases with no transition metal, which passed, and by 20 (24%) in 14 with one, which missed. Its 16 rates of abstraction are off threefold on average, which passed. Its 12 other rates are off twentyfold, and their changes between like cases by 106%, which missed. The worst are its only two of transition metals: Ti(NMe2)4 with NH3 is ten million times too slow, for no known reason, and Fe(CO)4 with H2, which changes spin, 20,000 times too fast. Its 20 activation energies are off by 7 kJ/mol (42%), which missed. In that order CCSD(T), which lacks that Ti case, is off by 6%, 16%, elevenfold, eightfold and 21%. Four more cases have no calculated rate. Nearly all the rates are of silanes and germanes, and none is of Mo, W, Ru, Rh or Ir, nor of an exchange between centres, a silylation, an addition to an oxo or a transfer of O."], "members": [{"member": "Ir(hfac)(CO)2 + Al(CH3)3 → Ir(CH3)(CO)2 + Al(hfac)(CH3)2 (hfac is hexafluoroacetylacetonate, C5HO2F6)", "note": "Its own record has doubts.", "ωB97M-V": 2.1, "PW6B95-D3(BJ)": 8.8, "PBE0-D3(BJ)": 9.9, "r²SCAN-D4": 5.5}, {"member": "Ir(hfac)(CO)2 + AlCl3 → IrCl(CO)2 + Al(hfac)Cl2 (hfac is hexafluoroacetylacetonate, C5HO2F6)", "note": "Its own record has doubts.", "ωB97M-V": -57.4, "PW6B95-D3(BJ)": -48.3, "PBE0-D3(BJ)": -46.3, "r²SCAN-D4": -46.5}, {"member": "Ir(hfac)(CO)2 + AlH3 → IrH(CO)2 + AlH2(hfac) (hfac is hexafluoroacetylacetonate, C5HO2F6)", "note": "Its own record has doubts.", "ωB97M-V": -26.8, "PW6B95-D3(BJ)": -27.7, "PBE0-D3(BJ)": -26.3, "r²SCAN-D4": -27.7}, {"member": "Ir(hfac)(CO)2 + BH3 → IrH(CO)2 + BH2OC(CF3)(CHC(CF3)(O)) (hfac is hexafluoroacetylacetonate, C5HO2F6)", "note": "Its own record has doubts.", "ωB97M-V": -0.5, "PW6B95-D3(BJ)": 2.2, "PBE0-D3(BJ)": -0.7, "r²SCAN-D4": -0.6}, {"member": "Ir(hfac)(CO)2 + HCl → IrCl(CO)2 + Hhfac (hfac is hexafluoroacetylacetonate, C5HO2F6)", "ωB97M-V": 73.1, "PW6B95-D3(BJ)": 77.0, "PBE0-D3(BJ)": 73.8, "r²SCAN-D4": 73.2}, {"member": "Ir(hfac)(CO)2 + HI → IrI(CO)2 + Hhfac (hfac is hexafluoroacetylacetonate, C5HO2F6)", "note": "Its own record has doubts.", "ωB97M-V": 30.8, "PW6B95-D3(BJ)": 28.5, "PBE0-D3(BJ)": 17.3, "r²SCAN-D4": 15.7}, {"member": "Ir(hfac)(CO)2 + N2H4 → Ir(NH2NH)(CO)2 + Hhfac (hfac is hexafluoroacetylacetonate, C5HO2F6)", "ωB97M-V": 44.3, "PW6B95-D3(BJ)": 46.0, "PBE0-D3(BJ)": 44.6, "r²SCAN-D4": 40.1}, {"member": "Ir(hfac)(CO)2 + Si2H6 → Ir(SiH3)(CO)2 + SiH3OC(CF3)(CHC(CF3)(O)) (hfac is hexafluoroacetylacetonate, C5HO2F6)", "ωB97M-V": 69.8, "PW6B95-D3(BJ)": 71.8, "PBE0-D3(BJ)": 68.5, "r²SCAN-D4": 68.9}, {"member": "Ir(hfac)(CO)2 + SiH2Cl2 → IrCl(CO)2 + SiH2ClOC(CF3)(CHC(CF3)(O)) (hfac is hexafluoroacetylacetonate, C5HO2F6)", "ωB97M-V": 89.6, "PW6B95-D3(BJ)": 89.6, "PBE0-D3(BJ)": 95.0, "r²SCAN-D4": 97.1}, {"member": "Ir(hfac)(CO)2 + SiH3N(CH3)2 → Ir(N(CH3)2)(CO)2 + SiH3OC(CF3)(CHC(CF3)(O)) (hfac is hexafluoroacetylacetonate, C5HO2F6)", "note": "Its own record has doubts.", "ωB97M-V": 43.0, "PW6B95-D3(BJ)": 38.7, "PBE0-D3(BJ)": 44.9, "r²SCAN-D4": 41.9}, {"member": "Ir(hfac)(CO)2 + SiH4 → Ir(SiH3)(CO)2 + Hhfac (hfac is hexafluoroacetylacetonate, C5HO2F6)", "ωB97M-V": 76.9, "PW6B95-D3(BJ)": 80.1, "PBE0-D3(BJ)": 61.7, "r²SCAN-D4": 61.9}], "agreement": {"margin": 4.0, "all methods": {"on_each_member's_sign": {"agree": 9, "disagree": 0, "too_close_to_tell": 2}, "on_each_pair's_order": {"agree": 50, "disagree": 1, "too_close_to_tell": 4}}, "PW6B95-D3(BJ) against ωB97M-V": {"on_each_member's_sign": {"agree": 9, "disagree": 0, "too_close_to_tell": 2}, "on_each_pair's_order": {"agree": 51, "disagree": 0, "too_close_to_tell": 4}, "mean_difference": 1.98, "mean_absolute_difference_as_percent_of_the_mean_size": 7.2, "mean_absolute_difference_in_changes_between_members_as_percent_of_their_mean_size": 8.2}, "PBE0-D3(BJ) against ωB97M-V": {"on_each_member's_sign": {"agree": 9, "disagree": 0, "too_close_to_tell": 2}, "on_each_pair's_order": {"agree": 50, "disagree": 1, "too_close_to_tell": 4}, "mean_difference": -0.227, "mean_absolute_difference_as_percent_of_the_mean_size": 11.3, "mean_absolute_difference_in_changes_between_members_as_percent_of_their_mean_size": 15.9}, "r²SCAN-D4 against ωB97M-V": {"on_each_member's_sign": {"agree": 9, "disagree": 0, "too_close_to_tell": 2}, "on_each_pair's_order": {"agree": 50, "disagree": 1, "too_close_to_tell": 4}, "mean_difference": -1.4, "mean_absolute_difference_as_percent_of_the_mean_size": 11.5, "mean_absolute_difference_in_changes_between_members_as_percent_of_their_mean_size": 16.2}}}]}